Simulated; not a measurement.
{"material": "I4/mcm CuAl₂(101) on Pnma YScO₃(001)", "family": "metals on semiconductors and insulators", "design": {"substrate": "YScO3", "film": "CuAl2", "fit": 1}, "method": "One abrupt interface between two stoichiometric slabs in vacuum, at 0 K, with the film strained to the substrate. Indices are on the axes of each space group's standard setting. Each crystal was relaxed beforehand in r²SCAN+rVV10 in VASP. The learned potential PET-MAD ranked its faces and endings, and with D3 chose the arrangement, and but for magnetic metals and some other magnets set the film's thinning and inner displacements and each slab's far face, which DFT holds as they are. r²SCAN+rVV10 in our DFT code (PAW, 480 eV, dipole correction) relaxed up to 6 Å on each side of the interface, and the same atoms of each slab alone, for up to three pairs of endings. The values are those of the pair with the highest work of separation less the cost of its two cuts, which is the potential's less what the bare slabs gain in DFT. Band edges are those of the unstrained bulk crystals in HSE06, plus any spin–orbit shift from r²SCAN in VASP, lined up by the atoms' potentials in each slab's middle, and followed to the interface along any field there.", "check_against_measurements": {"summary": "The barriers were compared with published measurements on 249 pairs, whatever face was measured and with a pair's two barriers related by its measured gap, and were 0.45 eV off for electrons and 0.53 for holes (root mean square), with the largest misses on wide gaps. Their differences between two substrates under one metal beat predicting none, though for electrons only narrowly without the gaps of over 5 eV, but those between two metals on one substrate didn't: they were 0.44 eV off against 0.38, though 70% of those measured at 0.2 eV or more had the right sign. The works were compared with those of 62 pairs, mostly from liquid drops on ceramics or glass and then raised by 28% (the median by which the solid metals' calculated surface energies exceed their liquids' measured surface tensions), and were 0.76 J/m² too high on average, most of all on nitrides, SiC and diamond, and their differences were worse than predicting none (1.04 against 0.54 J/m²). The dipole is unchecked. Where two metals' barriers were calculated to differ by 0.65 eV or more, the measured difference was typically a third of that, so a ranking of metals is the calculation's, and may not hold in real contacts. The 25 electron barriers that were calculated at 0.6 eV or less, with 1.5 eV or more for holes, were 0.5 eV too low on average. About a fifth of the library was added after this comparison: most of its magnets, ordered alloys and semimetals, every crystal of over 24 atoms, and those with Pr, Nd or a noble gas. Eleven electron barriers with those metals, seven of them Cr's, were then 0.77 eV off, or 0.43 without Cr on BN, which was 2.2 eV too low. Three more were stopped unfinished.", "properties": {"electron barrier": {"bar": "missed, with an error in a change of substrate of 0.63 eV, against a bar of 0.40 and 1.31 for predicting no change", "least_change_taken_as_resolved": "0.65 eV"}, "hole barrier": {"bar": "missed, with an error in a change of substrate of 0.80 eV, against a bar of 0.40 and 1.71 for predicting no change", "least_change_taken_as_resolved": "0.8 eV"}}, "failed": {"a barrier's change between two metals on one substrate": "an error of 0.44 eV, against a bar of 0.40 and 0.38 for predicting no change", "work of separation": "an error in a change of 1.04 J/m², against a bar of 0.45 and 0.54 for predicting no change"}}, "known_limit": "Against measurements of liquid metals on crystals with a gap, this method's works of separation did worse than predicting no change. They are those of ideal, clean faces, and can be many times the measured ones, above all on diamond, SiC and nitrides.", "warnings": ["Nothing tests how far the two crystals would react in time, or whether this interface could be grown. Other faces, endings or oxygen contents can give very different values."], "substrate": {"formula": "YScO3", "space_group": "Pnma", "lattice_lengths_A": [5.715, 7.888, 5.417], "face": "(001)", "cells_in_the_ending": 1, "outer_planes_before_relaxing": "O₂, O at 0.3 Å, Y₂Sc₂ at 1.0 Å, O at 1.7 Å", "on_the_relaxed_bare_face": "each element's outermost atom lies at a depth of 0.0 Å for O, 0.7 Å for Y and 0.8 Å for Sc", "hse06_gap_eV": 6.3, "r2scan_rvv10_gap_without_spin_orbit_coupling_eV": 5.03, "spin_orbit_coupling_included": true, "bare_ionisation_energy_eV": 6.72, "bare_electron_affinity_eV": 0.42}, "film": {"formula": "CuAl2", "space_group": "I4/mcm", "lattice_lengths_A": [5.99, 5.99, 4.791], "face": "(101)", "cells_in_the_ending": 1, "outer_planes_before_relaxing": "Al, Cu at 0.3 Å, Al at 0.7 Å, Al at 1.9 Å", "on_the_relaxed_bare_face": "each element's outermost atom lies at a depth of 0.0 Å for Al and 0.3 Å for Cu", "note": "The lattice lengths are the unstrained crystal's, and the bare levels the strained film's.", "bare_work_function_eV": 4.7}, "fit": "2 cells of CuAl₂(101) on 1 of YScO₃(001), with [010] along [100], in 45.1 Å² and 112 atoms; the film is strained by +2.8% and −4.6% in the plane and +1.2% along its normal", "values": {"electron_barrier_eV": 2.01, "hole_barrier_eV": 4.29, "work_of_separation_J_per_m2": 1.81, "shortest_distance_across_A": 1.79, "interface_dipole_eV": 2.27}, "standard_errors": {}, "definitions": {"electron_barrier_eV": "The substrate's conduction edge less the Fermi level.", "hole_barrier_eV": "The Fermi level less the substrate's valence edge.", "work_of_separation_J_per_m2": "The energy to part the interface into two relaxed slabs, with the film still strained.", "shortest_distance_across_A": "The shortest distance between an atom of the substrate and one of the film.", "interface_dipole_eV": "How far joining raises the film's levels against the substrate's, from where a common vacuum level puts them."}, "search": ["the learned potential PET-MAD, with D3's dispersion, relaxed 32 placings, and has a work of separation of 2.05 J/m² for this one", "YScO₃ ends, before relaxing and in one cell of its face, in O₂, O at 0.3 Å, Y₂Sc₂ at 1.0 Å, O at 1.7 Å", "CuAl₂ ends, before relaxing and in one cell of its face, in Al, Cu at 0.3 Å, Al at 0.7 Å, Al at 1.9 Å"], "other_endings": [], "bonding": "shortest distance across 1.79 Å (Al–O, the film's atom first); contacts within 1.17 times their covalent radii and 0.7 Å of both atoms' shortest: Al–O 6.7 per nm² at 1.79–1.87 Å, Cu–Y 4.4 per nm² at 2.89–3.33 Å, Cu–Sc 2.2 per nm² at 2.91 Å, Al–Sc 2.2 per nm² at 3.28 Å", "structure": {"cell_A": [[5.715, 0.0, 0.0], [0.0, 7.888, 0.0], [0.0, 0.0, 44.8]], "symbols": "O O O Y Sc Sc Y O O O O O O Y Sc Sc Y O O O O O O Y Sc Sc Y O O O O O O Y Sc Sc Y O O O O O O Y Sc Sc Y O O O O O O Y Sc Sc Y O O O O O O Y Sc Sc Y O O O Al Cu Al Al Cu Al Al Cu Al Al Cu Al Al Cu Al Al Cu Al Al Cu Al Al Cu Al Al Cu Al Al Cu Al Al Cu Al Al Cu Al Al Cu Al Al Cu Al", "substrate_atoms": 70, "positions_from_the_learned_potential_A": [[2.09, 3.76, 6.79], [2.09, 0.18, 6.8], [0.33, 5.92, 7.06], [3.08, 1.97, 7.53], [0.22, 7.85, 7.58], [0.22, 3.98, 7.58], [2.61, 5.92, 7.56], [5.35, 1.97, 7.83], [4.06, 4.49, 8.65], [4.07, 7.34, 8.65], [1.08, 4.36, 9.34], [1.09, 7.46, 9.34], [2.53, 1.97, 9.61], [5.36, 5.91, 10.12], [2.9, 7.87, 10.29], [2.9, 3.96, 10.28], [0.38, 1.97, 10.4], [3.2, 5.92, 10.99], [4.61, 3.38, 11.32], [4.61, 0.57, 11.32], [1.76, 3.41, 11.96], [1.76, 0.53, 11.96], [0.33, 5.92, 12.28], [3.22, 1.97, 12.88], [0.0, 0.0, 12.98], [0.0, 3.94, 12.98], [2.49, 5.92, 13.08], [5.39, 1.97, 13.68], [3.96, 4.48, 14.01], [3.96, 7.36, 14.01], [1.1, 4.48, 14.67], [1.1, 7.36, 14.67], [2.53, 1.97, 14.99], [5.35, 5.92, 15.59], [2.86, 0.0, 15.69], [2.86, 3.94, 15.69], [0.36, 1.97, 15.79], [3.18, 5.92, 16.39], [4.61, 3.41, 16.72], [4.61, 0.53, 16.72], [1.76, 3.41, 17.37], [1.76, 0.53, 17.37], [0.33, 5.92, 17.7], [3.22, 1.97, 18.3], [0.0, 0.0, 18.4], [0.0, 3.94, 18.4], [2.49, 5.92, 18.5], [5.39, 1.97, 19.1], [3.96, 4.48, 19.42], [3.96, 7.36, 19.42], [1.1, 4.46, 20.1], [1.1, 7.36, 20.08], [2.53, 1.98, 20.44], [5.34, 5.92, 20.92], [2.84, 0.01, 21.08], [2.85, 3.94, 21.11], [0.35, 1.97, 21.2], [3.19, 5.92, 21.79], [4.6, 3.4, 22.17], [4.59, 0.54, 22.11], [1.73, 3.42, 22.81], [1.71, 0.49, 22.81], [0.35, 5.91, 23.06], [3.2, 1.97, 23.74], [5.64, 7.81, 23.74], [5.71, 3.98, 23.77], [2.53, 6.03, 23.85], [5.49, 1.95, 24.46], [3.86, 4.44, 24.64], [3.73, 7.7, 24.64], [4.24, 2.12, 38.01], [0.13, 0.29, 37.83], [1.16, 2.58, 37.5], [4.97, 4.18, 36.25], [0.17, 6.51, 35.85], [4.94, 0.94, 35.55], [1.02, 2.57, 34.33], [0.13, 4.94, 33.98], [1.03, 7.31, 33.66], [4.97, 1.03, 32.44], [0.14, 3.4, 32.11], [2.1, 1.82, 31.78], [1.06, 7.38, 30.49], [0.1, 1.84, 30.23], [0.99, 4.24, 29.88], [2.14, 1.82, 28.9], [0.18, 0.34, 28.2], [4.82, 2.58, 28.1], [1.12, 4.33, 26.82], [0.4, 6.62, 26.35], [0.62, 1.65, 26.05], [1.38, 6.06, 38.01], [2.98, 4.24, 37.83], [4.02, 6.52, 37.5], [2.12, 0.23, 36.25], [3.03, 2.57, 35.85], [2.09, 4.88, 35.55], [3.88, 6.52, 34.33], [2.99, 1.0, 33.98], [3.89, 3.36, 33.66], [2.11, 4.97, 32.44], [3.0, 7.34, 32.11], [4.96, 5.76, 31.78], [3.87, 3.45, 30.61], [3.0, 5.78, 30.21], [3.98, 0.2, 29.93], [5.01, 5.91, 28.61], [2.99, 4.2, 28.37], [2.24, 6.65, 28.0], [3.86, 0.12, 26.44], [2.79, 2.44, 26.63], [4.24, 4.69, 26.36]], "relaxed_positions_A": [[2.09, 3.76, 6.79], [2.09, 0.18, 6.8], [0.33, 5.92, 7.06], [3.08, 1.97, 7.53], [0.22, 7.85, 7.58], [0.22, 3.98, 7.58], [2.61, 5.92, 7.56], [5.35, 1.97, 7.83], [4.06, 4.49, 8.65], [4.07, 7.34, 8.65], [1.08, 4.36, 9.34], [1.09, 7.46, 9.34], [2.53, 1.97, 9.61], [5.36, 5.91, 10.12], [2.9, 7.87, 10.29], [2.9, 3.96, 10.28], [0.38, 1.97, 10.4], [3.2, 5.92, 10.99], [4.61, 3.38, 11.32], [4.61, 0.57, 11.32], [1.76, 3.41, 11.96], [1.76, 0.53, 11.96], [0.33, 5.92, 12.28], [3.22, 1.97, 12.88], [0.0, 0.0, 12.98], [0.0, 3.94, 12.98], [2.49, 5.92, 13.08], [5.39, 1.97, 13.68], [3.96, 4.48, 14.01], [3.96, 7.36, 14.01], [1.1, 4.48, 14.67], [1.1, 7.36, 14.67], [2.53, 1.97, 14.99], [5.35, 5.92, 15.59], [2.86, 0.0, 15.69], [2.86, 3.94, 15.69], [0.36, 1.97, 15.79], [3.18, 5.92, 16.39], [4.61, 3.41, 16.72], [4.61, 0.53, 16.72], [1.76, 3.41, 17.37], [1.76, 0.53, 17.37], [0.33, 5.92, 17.7], [3.22, 1.97, 18.3], [0.0, 0.0, 18.4], [0.0, 3.94, 18.4], [2.49, 5.92, 18.5], [5.39, 1.97, 19.1], [3.96, 4.48, 19.42], [3.96, 7.36, 19.42], [1.1, 4.47, 20.08], [1.12, 7.35, 20.05], [2.53, 1.98, 20.41], [5.34, 5.93, 20.95], [2.85, 0.02, 21.09], [2.85, 3.95, 21.12], [0.37, 1.98, 21.23], [3.19, 5.93, 21.78], [4.61, 3.41, 22.17], [4.63, 0.5, 22.06], [1.72, 3.41, 22.78], [1.72, 0.5, 22.78], [0.35, 5.91, 23.07], [3.2, 2.0, 23.79], [5.61, 7.82, 23.74], [5.71, 3.98, 23.8], [2.51, 6.07, 23.86], [5.51, 1.94, 24.46], [3.85, 4.47, 24.62], [3.72, 7.74, 24.63], [4.2, 2.06, 38.03], [0.09, 0.23, 37.85], [1.12, 2.52, 37.52], [4.93, 4.12, 36.27], [0.13, 6.46, 35.88], [4.9, 0.88, 35.57], [0.98, 2.51, 34.35], [0.09, 4.88, 34.01], [0.99, 7.25, 33.69], [4.93, 0.97, 32.46], [0.1, 3.34, 32.13], [2.06, 1.76, 31.8], [1.02, 7.33, 30.52], [0.06, 1.78, 30.26], [0.96, 4.17, 29.9], [2.05, 1.8, 28.83], [0.1, 0.3, 28.27], [4.84, 2.59, 28.08], [1.06, 4.28, 26.89], [0.38, 6.65, 26.36], [0.65, 1.53, 26.07], [1.34, 6.0, 38.03], [2.94, 4.18, 37.85], [3.98, 6.46, 37.52], [2.08, 0.18, 36.27], [2.99, 2.51, 35.88], [2.04, 4.82, 35.57], [3.84, 6.46, 34.35], [2.94, 0.94, 34.01], [3.85, 3.3, 33.69], [2.07, 4.91, 32.46], [2.96, 7.28, 32.13], [4.92, 5.7, 31.8], [3.83, 3.38, 30.61], [2.97, 5.74, 30.23], [3.88, 0.2, 29.93], [4.98, 5.86, 28.63], [2.96, 4.16, 28.39], [2.19, 6.62, 28.02], [3.8, 0.13, 26.46], [2.79, 2.46, 26.61], [4.18, 4.71, 26.36]], "largest_force_eV_per_A": 0.028}, "run_times": ["structure search with the learned potential PET-MAD and D3 (112 atoms): 239 s on 16 vCPUs (AMD EPYC).", "r²SCAN+rVV10 potentials and edges of a bulk crystal in our DFT code (20 atoms): 13 s on 16 vCPUs (AMD EPYC).", "HSE06 band edges of a bulk crystal in our DFT code (20 atoms): 14 s on 60 vCPUs (AMD EPYC).", "r²SCAN+rVV10 relaxation of a slab in our DFT code, 3 runs (42 to 112 atoms): 39 to 360 s each on 16 vCPUs (AMD EPYC).", "r²SCAN+rVV10 single point of a slab in our DFT code, 3 runs (42 to 112 atoms): 38 to 257 s each on 16 vCPUs (AMD EPYC)."]}